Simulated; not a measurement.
{"series": "Pairs of Si on a site of Hf with a defect on a site of Hf in polar Hf0.5Zr0.5O2 with its cations ordered, at the charge 0", "what_changes": "the partner", "about": "These values are gathered from the members' own records, and the series may have further members that aren't given here. A pair of members is compared in the methods that have both. The methods disagree on it if two put it in opposite orders, each by more than any stated margin, and it's otherwise too close to tell if one is within that margin. Signs are counted likewise. A percentage is null where the mean size is within the margin. Agreement between methods doesn't show that they're right.", "quantities": [{"quantity": "the relaxation volume, in Å³", "methods_and_checks": ["Plane-wave PAW DFT, from supercells' stresses, with each method on its own lattice. Against measurements, and as a share of their mean size, HSE06 missed the volumes of 12 dopants in Si, Ge, GaAs and diamond by 20% on average, the pressure shifts of 16 levels in Si, Ge, GaAs and InP by 19%, and the traceless dipoles of 6 defects in Si and diamond by 26%, with every clear sign right. Most of those levels' shifts are largely the band's own. No other host was checked, and so no oxide or nitride."], "members": [{"member": "Si on a site of Hf", "HSE06": -8.6, "DD-r²SCAN": -9.0, "r²SCAN": -8.5}, {"member": "W on a site of Hf", "HSE06": -0.4, "DD-r²SCAN": -0.4, "r²SCAN": -0.1}], "agreement": {"margin": 0.7, "all methods": {"on_each_member's_sign": {"agree": 1, "disagree": 0, "too_close_to_tell": 1}, "on_each_pair's_order": {"agree": 1, "disagree": 0}}, "DD-r²SCAN against HSE06": {"on_each_member's_sign": {"agree": 1, "disagree": 0, "too_close_to_tell": 1}, "on_each_pair's_order": {"agree": 1, "disagree": 0}, "mean_difference": -0.2, "mean_absolute_difference_as_percent_of_the_mean_size": 4.4, "mean_absolute_difference_in_changes_between_members_as_percent_of_their_mean_size": 4.9}, "r²SCAN against HSE06": {"on_each_member's_sign": {"agree": 1, "disagree": 0, "too_close_to_tell": 1}, "on_each_pair's_order": {"agree": 1, "disagree": 0}, "mean_difference": 0.2, "mean_absolute_difference_as_percent_of_the_mean_size": 4.4, "mean_absolute_difference_in_changes_between_members_as_percent_of_their_mean_size": 2.4}}}]}